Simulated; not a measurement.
{"formula": "CaPt5P", "space_group": "P4/mmm", "property": "Bader charges", "method": {"name": "r²SCAN, with Bader's analysis of the density", "program": "our DFT code", "known_error": "In our tests on over 100 crystals, our DFT code's and VASP's mean charges of an element differed by 0.01 e in the median, and by about 0.3 e at most, in perchlorates, where our DFT code's match a calculation with all the electrons."}, "notes": ["Sites are numbered by element in the order of the structure's list, and are given only where an element's atoms differ by 0.05 e or more.", "A Bader charge is not an oxidation state: in a salt it's usually smaller, and in an alloy it also counts how the atoms share the space.", "Our own script averages the atoms' charges, and gives any maximum of the density on a bond between two like atoms of a non-metal or metalloid to those atoms.", "Electrons between the atoms, as in an electride, count as an atom's unless the density has a maximum there.", "The values leave out spin–orbit coupling."], "values": {"mean_charges_e": {"Ca": 1.34, "Pt": -0.34, "P": 0.34}, "charges_of_unlike_sites_e": {"Pt1": -0.52, "Pt2": -0.29}, "mean_basin_volumes_Å3": {"Ca": 10.3, "Pt": 18.3, "P": 10.9}}, "structure": {"cell": {"a": 3.969, "c": 7.157}, "sites": [["Ca", "1a", 0, 0, 0], ["Pt", "1c", 0.5, 0.5, 0], ["Pt", "4i", 0, 0.5, 0.3008], ["P", "1d", 0.5, 0.5, 0.5]], "relaxed_in": "r²SCAN", "starting_structure": "a guess, made by putting other elements into another crystal's structure, and relaxing or resizing it with learned potentials"}, "ground_state": {"method": "r²SCAN", "program": "our DFT code", "energy_above_hull_meV_per_atom": 85, "magnetic_order": "none"}, "run_times": {"this_property": ["Our DFT code, r²SCAN single point with Bader charges (7 atoms, 810 k-points): 20 s on 4 vCPUs (AMD EPYC)."]}}